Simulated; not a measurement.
{"series": "Local modes of C_i–H_i in diamond, by charge", "what_changes": "the charge", "about": "These values are gathered from the members' own records, and the series may have further members that aren't given here. A pair of members is compared in the methods that have both. The methods disagree on it if two put it in opposite orders, each by more than any stated margin, and it's otherwise too close to tell if one is within that margin. Signs are counted likewise. A percentage is null where the mean size is within the margin. Agreement between methods doesn't show that they're right.", "quantities": [{"quantity": "the harmonic wavenumber of the highest local vibrational mode of the defect's light atoms and their neighbours, in cm⁻¹", "methods_and_checks": ["Plane-wave PAW DFT in VASP, by finite displacements, in cells of 64 to 224 sites. Each method relaxes the defect itself, on one fixed lattice. A mode counts as local only outside the host's phonon bands, so a defect with none may still vibrate faster than one whose mode lies in a gap between them. Another method's value is for the mode that is highest in r²SCAN, though it may not be that method's own highest. It's r²SCAN's value times their ratio, which may be from a smaller cell or fewer k-points. A small v is a vacancy. For modes of H, r²SCAN passed a check against 43 measured lines, mostly stretches, in Si, Ge, III–V and II–VI compounds and oxides. Taking the anharmonic fundamental where one is given, it was 3.3% off on average and 12% at worst, and its changes between defects in one host were 15% off, with the right sign in all 61 that were over 3%. Ten of those stretches have only a harmonic value, which was 5% too high on average. With the same anharmonic shifts, HSE06 was about 4% off (mostly too high), PBEsol 6% (mostly too low) and RPBE 3%."], "members": [{"member": "-1", "note": "In r²SCAN it lies 181% above the host's phonon bands. The light atom with the largest share is H (94%), which is nearest to C at 1.01 Å.", "r²SCAN": 3796.0, "HSE06": 3826.0, "PBEsol": 3649.0, "RPBE": 3708.0}, {"member": "0", "note": "In r²SCAN it lies 181% above the host's phonon bands. The light atom with the largest share is H (94%), which is nearest to C at 1.01 Å.", "r²SCAN": 3793.0, "HSE06": 3822.0, "PBEsol": 3647.0, "RPBE": 3707.0}, {"member": "+1", "note": "In r²SCAN it lies 181% above the host's phonon bands. The light atom with the largest share is H (94%), which is nearest to C at 1.01 Å.", "r²SCAN": 3797.0, "HSE06": 3823.0, "PBEsol": 3649.0, "RPBE": 3712.0}], "agreement": {"margin": 10.0, "all methods": {"on_each_member's_sign": {"agree": 3, "disagree": 0}, "on_each_pair's_order": {"agree": 0, "disagree": 0, "too_close_to_tell": 3}}, "HSE06 against r²SCAN": {"on_each_member's_sign": {"agree": 3, "disagree": 0}, "on_each_pair's_order": {"agree": 0, "disagree": 0, "too_close_to_tell": 3}, "mean_difference": 28.3, "mean_absolute_difference_as_percent_of_the_mean_size": 0.7, "mean_absolute_difference_in_changes_between_members_as_percent_of_their_mean_size": null}, "PBEsol against r²SCAN": {"on_each_member's_sign": {"agree": 3, "disagree": 0}, "on_each_pair's_order": {"agree": 0, "disagree": 0, "too_close_to_tell": 3}, "mean_difference": -147.0, "mean_absolute_difference_as_percent_of_the_mean_size": 3.9, "mean_absolute_difference_in_changes_between_members_as_percent_of_their_mean_size": null}, "RPBE against r²SCAN": {"on_each_member's_sign": {"agree": 3, "disagree": 0}, "on_each_pair's_order": {"agree": 0, "disagree": 0, "too_close_to_tell": 3}, "mean_difference": -86.3, "mean_absolute_difference_as_percent_of_the_mean_size": 2.3, "mean_absolute_difference_in_changes_between_members_as_percent_of_their_mean_size": null}}}]}